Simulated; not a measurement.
{"formula": "LuBiO3", "space_group": "C2/c", "property": "orbital make-up of the electronic states", "method": {"name": "r²SCAN, with Löwdin's projections of the states", "program": "our DFT code", "known_error": "In our tests on 61 crystals, our DFT code and VASP agreed within 0.05 eV on a centre and 1 point on a share nine times in ten, but another choice of orbitals often changes a share by 10 to 60% of itself, and typically moves a centre by 0.1 eV, or by 0.3 for an early metal's d and 0.7 for a metal's p."}, "notes": ["Our DFT code projects the states on free atoms' orbitals, made orthogonal by Löwdin's method, and our own script averages over energy, so counts and shares are approximate.", "A shell's centre is the mean energy of the middle 80% of its filled states, over all its element's atoms, and its marks are the means around their 10% and 90% points. Its count includes its share of the bonds, so a formally empty shell has one too.", "What a shell has below the lowest energy that is counted, as in the 2s bands of N, O and F, is left out, so its count can be short.", "Energies are from the valence-band top, and states are counted down to −12 eV, or −17 for Bi 6s. A shell may have gaps between its marks, so its centre is a mean and needn't be a level. Weight in a distant band can pull a mark far out, and the centre too.", "The shares of the highest filled and the lowest empty state are means over any states that are degenerate with them. Those within 0.3 eV can differ, since a flatter band nearby can outweigh that state.", "The rest of the states lies in shells that aren't named, such as most elements' outer s, or in no orbital, as between the atoms. Most metals' empty p shells aren't projected on, so their neighbours' counts and shares take in part of that weight.", "The d shell of Lu is wide enough to take in part of the neighbours' states, so its weight in the filled states can be too high.", "r²SCAN puts Lu's filled 4f levels too high, so their centre is too shallow, and their share of the highest filled states can be too high.", "These states are calculated without spin–orbit coupling, which would split Bi 6p and Lu 4f.", "The remaining notes are on the crystal's structure and ground state.", "With spin–orbit coupling a gap in r²SCAN is usually too narrow, so it needn't be nearer the real one than the gap without."], "values": {"filled_shells": {"Lu 5d": {"electrons_per_atom": 1.2, "centre_eV": -2.74, "lower_mark_eV": -5.9, "upper_mark_eV": -0.9}, "Lu 4f": {"electrons_per_atom": 14.0, "centre_eV": -1.6, "lower_mark_eV": -2.1, "upper_mark_eV": -1.0}, "Bi 6s": {"electrons_per_atom": 1.7, "centre_eV": -7.92, "lower_mark_eV": -9.2, "upper_mark_eV": -0.8}, "Bi 6p": {"electrons_per_atom": 1.4, "centre_eV": -3.05, "lower_mark_eV": -4.1, "upper_mark_eV": -0.9}, "O 2p": {"electrons_per_atom": 5.0, "centre_eV": -1.99, "lower_mark_eV": -3.8, "upper_mark_eV": -0.4}}, "shares_within_0.3_eV_of_the_valence_band_top_percent": {"O 2p": 74, "Lu 4f": 12, "Bi 6s": 7, "Bi 6p": 4, "Lu 5d": 2, "the rest": 2}, "shares_within_0.3_eV_of_the_conduction_band_bottom_percent": {"Bi 6p": 54, "O 2p": 16, "Lu 5d": 11, "Bi 6s": 1, "the rest": 18}, "shares_of_the_highest_filled_state_percent": {"O 2p": 76, "Lu 4f": 11, "Bi 6s": 7, "Bi 6p": 3, "Lu 5d": 1, "the rest": 2}, "shares_of_the_lowest_empty_state_percent": {"Bi 6p": 53, "O 2p": 16, "Lu 5d": 11, "the rest": 19}}, "structure": {"cell": {"a": 10.25, "b": 6.095, "c": 10.459, "beta": 108.45}, "sites": [["Lu", "4c", 0.25, 0.25, 0], ["Lu", "4e", 0, 0.2495, 0.25], ["Bi", "8f", 0.1362, 0.169, 0.6346], ["O", "8f", 0.0774, 0.1712, 0.0792], ["O", "8f", 0.1489, 0.0357, 0.8274], ["O", "8f", 0.1673, 0.4591, 0.368]], "relaxed_in": "r²SCAN", "starting_structure": "a guess, made by putting other elements into another crystal's structure, and relaxing or resizing it with learned potentials"}, "ground_state": {"method": "r²SCAN", "program": "our DFT code", "energy_above_hull_meV_per_atom": 31, "magnetic_order": "none"}, "notes_on_the_results": {"notes": ["The remaining notes are on the crystal's structure and ground state.", "Without spin–orbit coupling, a wide gap in r²SCAN of an oxide of Bi is typically within about 10% of the measured edge of absorption."]}, "run_times": {"this_property": ["Our DFT code, r²SCAN single point with density of states (20 atoms, 75 k-points, 726-point k-mesh for the density of states): 76 s on 16 vCPUs (Intel Xeon)."]}}